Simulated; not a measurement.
{"formula": "Sc3Ag9Zn2", "space_group": "Immm", "property": "plasma frequency and Fermi velocity", "method": {"name": "r²SCAN", "program": "The DFT code and BoltzTraP2 26.3.1", "known_error": "In our tests on 28 metals, its plasma frequencies missed the measured ones by 13% in the median and were mostly too high, most of all in the magnets Fe and FeSn, at 1.7 and 2.6 times the measured."}, "notes": ["BoltzTraP2 interpolated the bands from 2494 irreducible k-points. The sums over the Fermi surface are at 300 K, without spin–orbit coupling. The plasma frequency is Drude's, unscreened. All electrons are taken to have one mean free path λ, which isn't calculated. Correlations that make electrons heavier are left out."], "caution": "The crystal's structure or ground state is in some doubt; see the notes after the results.", "structure": {"cell": {"a": 3.79, "b": 11.329, "c": 12.042}, "sites": [["Sc", "2a", 0, 0, 0], ["Sc", "4i", 0, 0, 0.2896], ["Ag", "2d", 0.5, 0, 0.5], ["Ag", "8l", 0, 0.2994, 0.1555], ["Ag", "8l", 0, 0.3764, 0.3727], ["Zn", "4h", 0, 0.1721, 0.5]], "relaxed_in": "r²SCAN", "starting_structure": "a guess, made by putting other elements into a known structure and scaling its cell"}, "values": {"plasma_frequency_eV": 4.24, "rms_fermi_velocity_1e5_m_per_s": 4.6, "resistivity_times_mean_free_path_1e-16_ohm_m2": 14.0, "lowest_plasma_frequency_eV": 3.83, "highest_plasma_frequency_eV": 4.8, "resistivity_times_mean_free_path_along_best_axis_1e-16_ohm_m2": 10.3, "resistivity_times_mean_free_path_along_worst_axis_1e-16_ohm_m2": 17.4}, "ground_state": {"method": "r²SCAN", "program": "dft", "energy_above_hull_meV_per_atom": 143, "magnetic_order": "none"}, "notes_on_the_results": {"notes": ["The plasma frequency is 4.80 eV along a, 4.04 along c and 3.83 along b, with a root mean square of 4.24. On their own k-mesh, these sums have 0.60 states per eV and atom at the Fermi level.", "The resistivity times λ is 10.3 × 10⁻¹⁶ Ω m² along a, 16.6 along b and 17.4 along c, with a harmonic mean of 14.0.", "The remaining notes are on the crystal's structure and ground state.", "The crystal's relaxation moved far from the starting structure."]}, "run_times": {"this_property": ["r²SCAN single point with band energies, 11 runs (14 atoms, 192 k-points): from 11 s (bands at 60 k-points) to 62 s (bands at 831 k-points) on 16 vCPUs, summing to 6.8 min.", "BoltzTraP2, band interpolation and Boltzmann transport, 5 runs (14 atoms): from 5 s (8 bands, 60 irreducible k-points) to 35 s (9 bands, 2,494 irreducible k-points) on 4 vCPUs, summing to 64 s.", "Together these used 1.9 vCPU-hours."]}}